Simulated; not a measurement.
{"property": "the binding of an adsorbed atom to a step, and its effect on the step's energy", "crystal": "TiN, in the rock salt structure", "terrace": "(100)", "step": "the step along [010]", "guest": "N", "series": ["Adsorbed atoms at the step along [010] on TiN(100), by the guest", "N adsorbed at steps, by the surface and its step"], "method": "Plane-wave PAW DFT in VASP 6.6.1, in r²SCAN+rVV10, PBEsol and RPBE, with the datasets N and Ti_pv (made for PBE), a cutoff of 500 eV and 0.3 eV of first-order Methfessel–Paxton smearing, from which the energies are extrapolated to none. In rVV10, b is 11.95. PBEsol relaxed the atoms, keeping their symmetry, until no force passed 0.018 eV/Å, with rough real-space projectors and 12 k-points in the whole zone. Each method's energy is a single point on that structure, stretched to the method's own bulk lattice, on 20 k-points in PBEsol and as dense a mesh in the others. The runs have no spin. There is no spin–orbit, zero-point or thermal term. No reconstruction was tried, though some real faces and edges have one. The slab is a (501) vicinal face of 100 atoms, about 5 layers thick with its lowest 48 atoms held, whose terraces are 10.5 Å wide. It has one guest in each 8.4 Å along the steps. All sites share that cell and k-mesh, and the single points have a dipole correction.", "definitions": "The guest was relaxed from 5 hollow, bridge and top sites in the terrace's middle, and from 14 at the step: the hollows beside its edge or its foot, which is the lower terrace's first bare row, and the edge's bridges and tops, with the bridges between edge and foot. Hollows include the threefold ones beside each N atom. Of those starts, 10 were stopped after at most 15 steps, while still moving and over 0.5 eV above the lowest at the same place. Starts that ended alike are listed once, and one that slid to a repeat of a terrace's site nearer to a step is left out, though it can lie lower. Up to three sites at each place, within 0.15 eV of its lowest, then had each method's single point. No vibrations were calculated, so some sites may be saddles. Sites under the surface, at kinks or in place of a host's atom weren't tried, and may lie lower. The binding is the lowest energy in the terrace's middle less the lowest at the step, so a positive one means that the guest gathers at steps. The ratio of occupancies is the Boltzmann factor of that alone, for dilute guests in equilibrium. The change in the step's energy is for moving one guest from the terraces to each 8.4 Å of step. Distances are PBEsol's, with the edge and the terrace's plane taken at the unrelaxed sites, and neighbours' coordinates are along the step, across it towards the lower terrace, and up from the terrace. A change in the work function is from the clean slab's, is converged only to about 0.04 eV, and is left out where a run's density hadn't settled enough for that.", "known_errors": "This method missed our check against 30 observations of whether a guest gathers at steps, which asked it to beat always guessing steps. The sign of r²SCAN+rVV10's binding was right in 27 of the 29 that it was run on, and PBEsol's and RPBE's in 28 of 30, exactly as many as by that guess. Every wrong sign was that of a binding within about 0.06 eV of zero, and r²SCAN+rVV10's for Fe in Pt compared unlike magnetic states. The test is weak: only two of the observed guests stay on terraces, several were seen as rows and not as single atoms, and it doesn't test the binding's size. Those counts are for our usual k-mesh. On a denser one, r²SCAN+rVV10's binding of S on Cu(100) goes from just under zero to 0.02 eV, which makes that sign wrong too. The cell's size is the largest numerical error that we found. In PBEsol tests of guests on Cu, Mo and Ru, terraces about 1.5 times as wide moved the binding by 0.01 to 0.12 eV, which is 5 to 40% of those over 0.1 eV. From five to seven layers, that of Cu in Mo ranged from 0.30 to 0.35 eV. From five to eight, that of In in Cu fell from 0.13 to 0.09 eV, though on a denser k-mesh only from 0.11 to 0.10. Denser meshes moved four guests' bindings by at most 0.02 eV (17%), but that of S on a thinner slab of Cu(100) from 0.03 to 0.06 eV. For 40 guests on Cu and Ag that we chose for their sensitivity to the mesh, one 1.4 times as dense each way as our usual one moved the bindings by a median of 0.03 eV and by at most 0.05 eV, and those over 0.1 eV by 4 to 30%. On Al, a mesh 1.7 times as dense each way as our usual one moved them by up to 0.05 eV, which took that of Ag from 0.25 to 0.20 eV (20%). Relaxing in each method moved those of In and O on Cu, which have no spin, by under 0.01 eV (5%). In r²SCAN+rVV10 it lowered that of Mo in Cu, whose moment differs between methods, by 0.03 eV (19%). Randomly moved starts found no lower site in four cases.", "binding_to_the_step_eV": {"r²SCAN+rVV10": 2.2, "PBEsol": 1.57, "RPBE": 1.81}, "agreement": "The methods agree on its sign, and their range is 34% of their mean.", "lowest_at_the_step": {"r²SCAN+rVV10": "site 3", "PBEsol": "site 3", "RPBE": "site 3"}, "check_of_the_k_mesh": "On the relaxations' mesh, which is about 1.5 times as coarse each way, PBEsol's binding changes by +13 meV (1%), and its energies relative to the terrace by up to 13 meV. The values' own mesh usually errs by much less.", "log10_of_the_ratio_of_the_best_step_site's_occupancy_to_the_best_terrace_site's": {"25 °C": {"r²SCAN+rVV10": 37.3, "PBEsol": 26.6, "RPBE": 30.6}, "200 °C": {"r²SCAN+rVV10": 23.5, "PBEsol": 16.7, "RPBE": 19.3}, "400 °C": {"r²SCAN+rVV10": 16.5, "PBEsol": 11.8, "RPBE": 13.6}}, "change_in_the_step's_energy_at_this_coverage_meV_per_ang": {"r²SCAN+rVV10": -260, "PBEsol": -187, "RPBE": -212}, "clean_step_energy_from_thicker_slabs_meV_per_ang": {"r²SCAN+rVV10": 243, "PBEsol": 236, "RPBE": 182}, "sites": [{"site": 1, "place": "on the terrace", "nearest_atoms": "1 N of the terrace at 1.37 Å and 2 Ti of the terrace at 2.01 to 2.04 Å", "above_the_terrace's_plane_ang": 1.19, "energy_relative_to_the_lowest_on_the_terrace_eV": {"r²SCAN+rVV10": 0.0, "PBEsol": 0.0, "RPBE": 0.0}, "change_in_the_work_function_eV": {"PBEsol": 0.42}, "neighbours_from_the_guest_ang": ["N 0.70 0.68 -0.96", "Ti 0.59 -1.49 -1.22", "Ti -1.52 0.57 -1.24", "N -1.58 -1.54 -1.23", "Ti 0.66 2.70 -1.35", "Ti 2.78 0.62 -1.34", "N -1.48 2.66 -1.14", "N 2.71 -1.46 -1.13"]}, {"site": 2, "place": "on the terrace", "nearest_atoms": "1 N of the terrace at 1.35 Å and 1 Ti of the terrace at 2.10 Å", "above_the_terrace's_plane_ang": 1.14, "energy_relative_to_the_lowest_on_the_terrace_eV": {"r²SCAN+rVV10": 0.09, "PBEsol": 0.12, "RPBE": 0.18}, "change_in_the_work_function_eV": {"PBEsol": 0.48}}, {"site": 3, "place": "at the step", "nearest_atoms": "1 Ti of the foot at 1.80 Å and 1 Ti of the edge at 1.82 Å", "beyond_the_edge_ang": 1.85, "above_the_edge_ang": 0.01, "energy_relative_to_the_lowest_on_the_terrace_eV": {"r²SCAN+rVV10": -2.2, "PBEsol": -1.57, "RPBE": -1.81}, "change_in_the_work_function_eV": {"PBEsol": 0.59}, "neighbours_from_the_guest_ang": ["Ti 0.00 0.35 -1.77", "Ti 0.00 -1.82 -0.05", "N 0.00 -1.81 -2.04", "N 2.17 -2.06 0.02", "N -2.17 -2.06 0.02", "N 2.12 0.30 -2.11", "N -2.12 0.30 -2.11", "N 0.00 2.38 -2.09"]}, {"site": 4, "place": "at the step", "nearest_atoms": "1 N of the edge at 1.36 Å, 1 Ti of the edge at 2.02 Å and 1 Ti of the terrace at 2.09 Å", "beyond_the_edge_ang": -0.54, "above_the_edge_ang": 1.18, "energy_above_this_place's_lowest_in_the_relaxations_eV": {"PBEsol": 0.91}}, {"site": 5, "place": "at the step", "nearest_atoms": "1 N of the terrace at 1.38 Å, 1 Ti of the foot at 2.02 Å and 1 Ti of the terrace at 2.03 Å", "beyond_the_edge_ang": 3.7, "above_the_edge_ang": -0.93, "energy_above_this_place's_lowest_in_the_relaxations_eV": {"PBEsol": 1.51}}, {"site": 6, "place": "at the step", "nearest_atoms": "1 N of the foot at 1.38 Å, 1 Ti of the foot at 2.01 Å and 1 Ti of the terrace at 2.02 Å", "beyond_the_edge_ang": 2.72, "above_the_edge_ang": -0.92, "energy_above_this_place's_lowest_in_the_relaxations_eV": {"PBEsol": 1.6}}, {"site": 7, "place": "at the step", "nearest_atoms": "1 N of the terrace at 1.40 Å, 1 Ti of the terrace at 2.00 Å and 1 Ti of the edge at 2.01 Å", "beyond_the_edge_ang": -1.76, "above_the_edge_ang": 1.23, "energy_above_this_place's_lowest_in_the_relaxations_eV": {"PBEsol": 1.74}}], "clean_slab_in_PBEsol": {"work_function_eV": 2.97}, "bulk_lattices_ang": {"r²SCAN+rVV10": {"a": 4.235}, "PBEsol": {"a": 4.211}, "RPBE": {"a": 4.28}}, "doubts": ["Some of these results are doubtful; see the notes after them."], "notes_on_the_results": {"doubts": ["The single points leave forces of up to 0.51 eV/Å in RPBE, so relaxing further in that method would change the energy more than usual."]}, "run_times": ["r²SCAN+rVV10 fit of a bulk lattice, in VASP (2 atoms): 189 s on 16 vCPUs (AMD EPYC).", "PBEsol fit of a bulk lattice, in VASP (2 atoms): 48 s on 16 vCPUs (AMD EPYC).", "RPBE fit of a bulk lattice, in VASP (2 atoms): 60 s on 16 vCPUs (AMD EPYC).", "PBEsol relaxation of a slab, in VASP, 10 runs (50 to 101 atoms): 869 to 7,058 s each on 32 vCPUs (AMD EPYC, Intel Xeon).", "PBEsol relaxation of a slab, in VASP, which ended unfinished, 15 runs (101 atoms): 2,624 to 7,272 s each on 32 vCPUs (AMD EPYC).", "PBEsol single point of a slab, in VASP, 4 runs (100 to 101 atoms): 1,415 to 1,704 s each on 32 vCPUs (AMD EPYC).", "r²SCAN+rVV10 single point of a slab, in VASP, 3 runs (101 atoms): 1,601 to 3,053 s each on 32 vCPUs (AMD EPYC, Intel Xeon).", "RPBE single point of a slab, in VASP, 3 runs (101 atoms): 1,330 to 2,595 s each on 32 vCPUs (AMD EPYC)."]}